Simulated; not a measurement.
{"material": "P31c Ge₃N₄(10-10) on P4mm PbTiO₃(100)", "family": "junctions of semiconductors and insulators", "design": {"substrate": "PbTiO3", "film": "Ge3N4", "fit": 1}, "method": "One abrupt interface between two stoichiometric slabs in vacuum, at 0 K, with the film strained to the substrate. Indices are on the axes of each space group's standard setting. Each crystal was relaxed beforehand in r²SCAN+rVV10 in VASP. The learned potential PET-MAD ranked its faces and endings, and with D3 chose the arrangement, and but for magnetic metals and some other magnets set the film's thinning and inner displacements and each slab's far face, which DFT holds as they are. r²SCAN+rVV10 in our DFT code (PAW, 480 eV, dipole correction) relaxed up to 6 Å on each side of the interface, and the same atoms of each slab alone, for up to three pairs of endings. The values are those of the pair with the highest work of separation less the cost of its two cuts, which is the potential's less what the bare slabs gain in DFT. Band edges are those of the unstrained bulk crystals in HSE06, plus any spin–orbit shift from r²SCAN in VASP, lined up by the atoms' potentials in each slab's middle, and followed to the interface along any field there.", "check_against_measurements": {"summary": "The valence offsets were compared with published measurements on 103 pairs, whatever face was measured, and the conduction offsets on 40, many of them derived from measured gaps. They were 0.91 and 0.93 eV off (root mean square). Half of the valence offsets were within 0.38 eV, but 19 missed by over 1 eV, and the worst by 3.9 eV. Sorted afterwards, those with a face that is said to be made neutral by a partly filled plane, or with a warning of a field, did no better than predicting no change, and those with a gap of over 6 eV were about 1.2 eV off. The work and the dipole are unchecked. About a fifth of the library was added after this comparison: most of its magnets, ordered alloys and semimetals, every crystal of over 24 atoms, and those with Pr, Nd or a noble gas.", "properties": {"valence offset": {"bar": "missed, with a mean error in a change of 0.92 eV, against a bar of 0.35 and 1.76 for predicting no change", "least_change_taken_as_resolved": "0.95 eV"}, "conduction offset": {"bar": "missed, with a mean error in a change of 0.70 eV, against a bar of 0.35 and 1.42 for predicting no change", "least_change_taken_as_resolved": "0.95 eV"}}}, "warnings": ["Only those faces of Ge₃N₄ that have small cells were tried, so it may have one of lower energy.", "Nothing tests how far the two crystals would react in time, or whether this interface could be grown. Other faces, endings or oxygen contents can give very different values."], "caution": "Some of these results are doubtful; see the notes after them.", "substrate": {"formula": "PbTiO3", "space_group": "P4mm", "lattice_lengths_A": [3.895, 3.895, 4.133], "face": "(100)", "cells_in_the_ending": 1, "outer_planes_before_relaxing": "TiO₂, PbO at 1.9 Å", "on_the_relaxed_bare_face": "each element's outermost atom lies at a depth of 0.0 Å for O, 0.2 Å for Ti and 1.7 Å for Pb", "hse06_gap_eV": 2.86, "r2scan_rvv10_gap_without_spin_orbit_coupling_eV": 2.0, "spin_orbit_coupling_included": true, "bare_ionisation_energy_eV": 6.2, "bare_electron_affinity_eV": 3.34}, "film": {"formula": "Ge3N4", "space_group": "P31c", "lattice_lengths_A": [8.207, 8.207, 5.936], "face": "(10-10)", "cells_in_the_ending": 1, "outer_planes_before_relaxing": "Ge, GeN at 0.7 Å, N₄ at 1.3 Å, Ge at 1.8 Å (the cut goes through a plane of Ge₂, and leaves it partly filled, with Ge)", "on_the_relaxed_bare_face": "each element's outermost atom lies at a depth of 0.0 Å for Ge and 0.2 Å for N", "note": "The lattice lengths are the unstrained crystal's, and the bare levels the strained film's.", "hse06_gap_eV": 3.82, "r2scan_rvv10_gap_without_spin_orbit_coupling_eV": 2.77, "spin_orbit_coupling_included": true, "bare_ionisation_energy_eV": 6.58, "bare_electron_affinity_eV": 2.76}, "fit": "2 cells of Ge₃N₄(10-10) on 6 of PbTiO₃(100), with [1-210] along [001], in 96.6 Å² and 318 atoms; the film is strained by +0.7% and −1.6% in the plane and +0.3% along its normal", "values": {"valence_offset_eV": 0.06, "conduction_offset_eV": 1.03, "work_of_separation_J_per_m2": 1.96, "shortest_distance_across_A": 1.76, "interface_dipole_eV": 0.44, "alignment": "between types I and II, as the two valence edges are nearly level"}, "standard_errors": {}, "definitions": {"valence_offset_eV": "The film's valence edge less the substrate's.", "conduction_offset_eV": "The film's conduction edge less the substrate's.", "work_of_separation_J_per_m2": "The energy to part the interface into two relaxed slabs, with the film still strained.", "shortest_distance_across_A": "The shortest distance between an atom of the substrate and one of the film.", "interface_dipole_eV": "How far joining raises the film's levels against the substrate's, from where a common vacuum level puts them."}, "search": ["the learned potential PET-MAD, with D3's dispersion, relaxed 32 placings of 2 pairs of endings, and has a work of separation of 1.91 J/m² for this one", "PbTiO₃ ends, before relaxing and in one cell of its face, in TiO₂, PbO at 1.9 Å", "Ge₃N₄ ends, before relaxing and in one cell of its face, in Ge, GeN at 0.7 Å, N₄ at 1.3 Å, Ge at 1.8 Å (the cut goes through a plane of Ge₂, and leaves it partly filled, with Ge)"], "other_endings": ["in the same DFT with PbTiO₃ ending in PbO, TiO₂ at 1.9 Å, which ranks 0.58 J/m² behind: valence offset −0.39 eV, conduction offset +0.58 eV, dipole +1.06 eV and work of separation 1.39 J/m², with a bare ionisation energy of 5.13 eV for PbTiO₃ and Ge–O nearest across (its joined cell's furthest atom, of Pb, moved 1.61 Å; less sure, for states deep in a bare slab's gap, a rearranged joined cell and the start of a reaction or of mixing)"], "bonding": "shortest distance across 1.76 Å (Ge–O, the film's atom first); contacts within 1.17 times their covalent radii and 0.7 Å of both atoms' shortest: Ge–O 4.1 per nm² at 1.76–1.83 Å, N–Ti 5.2 per nm² at 1.92–2.47 Å", "structure": {"cell_A": [[0.0, 8.266, 0.0], [-11.686, 0.0, 0.0], [0.0, 0.0, 53.76]], "symbols": "Pb O Ti O O Pb O Ti O O Pb O Ti O O Pb O Ti O O Pb O Ti O O Pb O Ti O O Pb O Ti O O Pb O Ti O O Pb O Ti O O Pb O Ti O O Pb O Ti O O Pb O Ti O O Pb O Ti O O Pb O Ti O O Pb O Ti O O Pb O Ti O O Pb O Ti O O Pb O Ti O O Pb O Ti O O Pb O Ti O O Pb O Ti O O Pb O Ti O O Pb O Ti O O Pb O Ti O O Pb O Ti O O Pb O Ti O O Pb O Ti O O Pb O Ti O O Pb O Ti O O Pb O Ti O O Ge Ge N N N N N Ge Ge Ge Ge N N N N N N Ge Ge Ge Ge N N N N N Ge Ge Ge Ge N N N N N Ge Ge Ge Ge N N N N N N Ge Ge Ge Ge N N N N N Ge Ge Ge Ge N N N N N Ge Ge Ge Ge N N N N N N Ge Ge Ge Ge N N N N N Ge Ge Ge Ge N N N N N Ge Ge Ge Ge N N N N N N Ge Ge Ge Ge N N N N N Ge Ge Ge Ge N N N N N Ge Ge Ge Ge N N N N N N Ge Ge Ge Ge N N N N N Ge Ge Ge Ge N N N N N Ge Ge Ge Ge N N N N N N Ge Ge Ge Ge N N N N N Ge Ge", "substrate_atoms": 150, "positions_from_the_learned_potential_A": [[-7.78, 8.09, 6.81], [-5.85, 2.58, 6.8], [-5.84, 2.21, 8.65], [-5.85, 0.44, 8.66], [-7.79, 2.58, 8.68], [-7.78, 8.25, 10.68], [-5.85, 2.56, 10.65], [-5.84, 2.23, 12.59], [-5.84, 0.44, 12.59], [-7.79, 2.54, 12.59], [-7.79, 0.02, 14.54], [-5.84, 2.54, 14.54], [-5.84, 2.23, 16.48], [-5.84, 0.44, 16.48], [-7.79, 2.54, 16.48], [-7.79, 0.02, 18.43], [-5.84, 2.54, 18.43], [-5.99, 2.3, 20.4], [-5.82, 0.51, 20.39], [-7.84, 2.49, 20.29], [-7.46, 8.19, 23.35], [-6.09, 2.55, 22.36], [-5.56, 2.6, 24.07], [-5.76, 0.91, 24.92], [-7.95, 2.75, 24.68], [-7.78, 3.96, 6.81], [-5.85, 6.71, 6.8], [-5.84, 6.35, 8.65], [-5.85, 4.57, 8.66], [-7.79, 6.71, 8.68], [-7.78, 4.12, 10.68], [-5.85, 6.69, 10.65], [-5.84, 6.36, 12.59], [-5.84, 4.58, 12.59], [-7.79, 6.68, 12.59], [-7.79, 4.15, 14.54], [-5.84, 6.68, 14.54], [-5.84, 6.36, 16.48], [-5.84, 4.58, 16.48], [-7.79, 6.68, 16.48], [-7.79, 4.15, 18.43], [-5.84, 6.68, 18.43], [-5.96, 6.3, 20.37], [-5.77, 4.49, 20.32], [-7.8, 6.59, 20.27], [-8.01, 4.88, 23.46], [-5.75, 6.52, 22.18], [-5.54, 5.94, 25.73], [-5.69, 4.26, 24.63], [-7.1, 6.51, 24.95], [-3.89, 8.09, 6.81], [-1.95, 2.58, 6.8], [-1.94, 2.21, 8.65], [-1.95, 0.44, 8.66], [-3.9, 2.58, 8.68], [-3.89, 8.25, 10.68], [-1.95, 2.56, 10.65], [-1.95, 2.23, 12.59], [-1.95, 0.44, 12.59], [-3.9, 2.54, 12.59], [-3.9, 0.02, 14.54], [-1.95, 2.54, 14.54], [-1.95, 2.23, 16.48], [-1.95, 0.44, 16.48], [-3.9, 2.54, 16.48], [-3.9, 0.02, 18.43], [-1.95, 2.54, 18.43], [-1.97, 2.2, 20.35], [-1.96, 0.42, 20.39], [-3.83, 2.53, 20.53], [-4.17, 0.03, 22.06], [-1.48, 2.43, 22.26], [-2.0, 2.0, 23.89], [-2.3, 0.26, 24.44], [-3.79, 2.39, 23.64], [-3.89, 3.96, 6.81], [-1.95, 6.71, 6.8], [-1.94, 6.35, 8.65], [-1.95, 4.57, 8.66], [-3.9, 6.71, 8.68], [-3.89, 4.12, 10.68], [-1.95, 6.69, 10.65], [-1.95, 6.36, 12.59], [-1.95, 4.58, 12.59], [-3.9, 6.68, 12.59], [-3.9, 4.15, 14.54], [-1.95, 6.68, 14.54], [-1.95, 6.36, 16.48], [-1.95, 4.58, 16.48], [-3.9, 6.68, 16.48], [-3.9, 4.15, 18.43], [-1.95, 6.68, 18.43], [-1.92, 6.42, 20.35], [-1.96, 4.63, 20.42], [-3.88, 6.7, 20.3], [-4.04, 4.56, 22.14], [-2.16, 6.54, 22.42], [-2.29, 6.75, 24.23], [-1.82, 3.45, 24.97], [-3.94, 6.21, 24.76], [-11.68, 8.09, 6.81], [-9.74, 2.58, 6.8], [-9.73, 2.21, 8.65], [-9.74, 0.44, 8.66], [-0.0, 2.58, 8.68], [-11.68, 8.25, 10.68], [-9.74, 2.56, 10.65], [-9.74, 2.23, 12.59], [-9.74, 0.44, 12.59], [0.0, 2.54, 12.59], [0.0, 0.02, 14.54], [-9.74, 2.54, 14.54], [-9.74, 2.23, 16.48], [-9.74, 0.44, 16.48], [0.0, 2.54, 16.48], [0.0, 0.02, 18.43], [-9.74, 2.54, 18.43], [-9.75, 2.28, 20.39], [-9.84, 0.5, 20.51], [-11.67, 2.65, 20.28], [-11.19, 8.18, 22.47], [-10.0, 2.62, 22.49], [-9.91, 2.27, 24.28], [-9.45, 0.56, 24.23], [-11.67, 1.58, 24.79], [-11.68, 3.96, 6.81], [-9.74, 6.71, 6.8], [-9.73, 6.35, 8.65], [-9.74, 4.57, 8.66], [-0.0, 6.71, 8.68], [-11.68, 4.12, 10.68], [-9.74, 6.69, 10.65], [-9.74, 6.36, 12.59], [-9.74, 4.58, 12.59], [0.0, 6.68, 12.59], [0.0, 4.15, 14.54], [-9.74, 6.68, 14.54], [-9.74, 6.36, 16.48], [-9.74, 4.58, 16.48], [0.0, 6.68, 16.48], [0.0, 4.15, 18.43], [-9.74, 6.68, 18.43], [-9.66, 6.32, 20.43], [-9.78, 4.54, 20.41], [-0.01, 6.65, 20.47], [-11.61, 4.38, 22.17], [-9.63, 6.57, 22.3], [-10.94, 5.76, 25.87], [-10.09, 4.53, 24.72], [-0.67, 6.19, 24.87], [-5.33, 2.64, 46.96], [-2.28, 0.93, 46.19], [-1.27, 2.35, 46.75], [-4.03, 1.68, 46.26], [-1.77, 7.58, 46.53], [-11.38, 4.35, 46.32], [-2.68, 5.02, 45.93], [-1.38, 3.87, 45.65], [-4.27, 4.82, 45.08], [-4.21, 1.73, 44.36], [-2.34, 6.69, 45.08], [-4.11, 6.49, 44.36], [-2.61, 0.88, 44.24], [-1.27, 3.42, 43.87], [-4.24, 3.45, 43.83], [-11.48, 0.8, 43.82], [-1.12, 6.38, 43.68], [-5.39, 7.3, 43.35], [-1.3, 1.69, 43.28], [-1.31, 4.83, 42.71], [-4.24, 3.77, 42.06], [-11.52, 4.77, 41.64], [-2.76, 4.72, 41.61], [-5.04, 7.56, 41.52], [-1.17, 1.64, 41.45], [-4.1, 2.19, 41.13], [-5.42, 0.96, 40.84], [-5.42, 6.13, 40.43], [-2.5, 2.0, 40.24], [-2.5, 5.09, 39.83], [-1.18, 6.33, 39.54], [-4.1, 5.77, 39.22], [-2.12, 3.43, 39.14], [-11.53, 0.59, 39.05], [-2.76, 0.63, 39.03], [-1.32, 7.88, 38.58], [-4.24, 0.7, 37.95], [-4.24, 5.83, 37.39], [-2.5, 3.19, 37.36], [-4.1, 2.32, 37.09], [-2.76, 4.92, 36.79], [-1.3, 7.56, 36.77], [-4.22, 7.56, 36.77], [-11.53, 4.92, 36.75], [-1.18, 2.31, 36.45], [-5.43, 3.19, 36.18], [-1.32, 5.83, 36.15], [-1.32, 0.7, 35.59], [-4.24, 7.88, 34.96], [-11.52, 0.63, 34.51], [-2.76, 0.59, 34.48], [-5.04, 3.43, 34.39], [-1.17, 5.77, 34.32], [-4.1, 6.32, 34.0], [-5.42, 5.09, 33.71], [-5.42, 2.0, 33.3], [-2.5, 6.13, 33.11], [-2.5, 0.96, 32.7], [-1.18, 2.19, 32.41], [-4.1, 1.64, 32.09], [-2.12, 7.56, 32.01], [-11.53, 4.72, 31.92], [-2.76, 4.77, 31.9], [-1.32, 3.76, 31.47], [-4.24, 4.82, 30.83], [-4.23, 1.66, 30.27], [-2.48, 7.31, 30.22], [-4.06, 6.39, 29.88], [-2.72, 0.8, 29.68], [-1.27, 3.43, 29.69], [-4.29, 3.39, 29.68], [-11.47, 0.73, 29.59], [-1.16, 6.48, 29.24], [-5.41, 7.26, 28.93], [-1.25, 1.69, 29.12], [-1.34, 4.84, 28.48], [-4.37, 3.8, 27.92], [-11.52, 4.77, 27.38], [-2.73, 4.48, 27.39], [-5.12, 7.51, 27.13], [-1.13, 1.76, 27.29], [-4.1, 2.3, 26.81], [-5.34, 0.96, 26.64], [-2.34, 2.88, 26.54], [-11.17, 2.64, 46.96], [-8.12, 0.93, 46.19], [-7.12, 2.35, 46.75], [-9.87, 1.68, 46.26], [-7.62, 7.58, 46.53], [-5.53, 4.35, 46.32], [-8.52, 5.02, 45.93], [-7.22, 3.87, 45.65], [-10.11, 4.82, 45.08], [-10.05, 1.73, 44.36], [-8.18, 6.69, 45.08], [-9.95, 6.49, 44.36], [-8.45, 0.88, 44.24], [-7.11, 3.42, 43.87], [-10.09, 3.45, 43.83], [-5.63, 0.8, 43.82], [-6.97, 6.38, 43.68], [-11.23, 7.3, 43.35], [-7.14, 1.69, 43.28], [-7.15, 4.83, 42.71], [-10.09, 3.77, 42.06], [-5.68, 4.77, 41.64], [-8.6, 4.72, 41.61], [-10.88, 7.56, 41.52], [-7.02, 1.64, 41.45], [-9.94, 2.19, 41.13], [-11.26, 0.96, 40.84], [-11.26, 6.13, 40.43], [-8.34, 2.0, 40.24], [-8.34, 5.09, 39.83], [-7.02, 6.33, 39.54], [-9.94, 5.77, 39.22], [-7.96, 3.43, 39.14], [-5.68, 0.59, 39.05], [-8.6, 0.63, 39.03], [-7.17, 7.88, 38.58], [-10.09, 0.7, 37.95], [-10.09, 5.83, 37.39], [-8.35, 3.19, 37.36], [-9.94, 2.32, 37.09], [-8.6, 4.92, 36.79], [-7.14, 7.56, 36.77], [-10.07, 7.56, 36.77], [-5.68, 4.92, 36.75], [-7.02, 2.31, 36.45], [-11.27, 3.19, 36.18], [-7.16, 5.83, 36.15], [-7.16, 0.7, 35.59], [-10.09, 7.88, 34.96], [-5.68, 0.63, 34.51], [-8.6, 0.59, 34.48], [-10.88, 3.43, 34.39], [-7.02, 5.77, 34.32], [-9.94, 6.32, 34.0], [-11.26, 5.09, 33.71], [-11.26, 2.0, 33.3], [-8.34, 6.13, 33.11], [-8.34, 0.96, 32.7], [-7.02, 2.19, 32.41], [-9.94, 1.64, 32.09], [-7.96, 7.56, 32.01], [-5.68, 4.72, 31.92], [-8.6, 4.77, 31.9], [-7.16, 3.76, 31.46], [-10.09, 4.83, 30.81], [-10.06, 1.66, 30.27], [-8.34, 7.31, 30.22], [-9.93, 6.41, 29.84], [-8.57, 0.78, 29.65], [-7.17, 3.42, 29.68], [-10.09, 3.39, 29.67], [-5.64, 0.71, 29.64], [-7.04, 6.44, 29.27], [-11.24, 7.31, 28.85], [-7.08, 1.68, 29.12], [-7.19, 4.81, 28.46], [-10.15, 3.7, 27.88], [-5.71, 4.87, 27.4], [-8.53, 4.37, 27.27], [-10.93, 7.54, 26.99], [-6.88, 1.72, 27.3], [-9.92, 2.22, 26.77], [-11.32, 1.01, 26.5], [-8.13, 2.7, 26.48]], "relaxed_positions_A": [[-7.78, 8.09, 6.81], [-5.85, 2.58, 6.8], [-5.84, 2.21, 8.65], [-5.85, 0.44, 8.66], [-7.79, 2.58, 8.68], [-7.78, 8.25, 10.68], [-5.85, 2.56, 10.65], [-5.84, 2.23, 12.59], [-5.84, 0.44, 12.59], [-7.79, 2.54, 12.59], [-7.79, 0.02, 14.54], [-5.84, 2.54, 14.54], [-5.84, 2.23, 16.48], [-5.84, 0.44, 16.48], [-7.79, 2.54, 16.48], [-7.79, 0.02, 18.43], [-5.84, 2.54, 18.43], [-5.99, 2.31, 20.41], [-5.81, 0.52, 20.37], [-7.84, 2.49, 20.31], [-7.32, 8.15, 23.27], [-6.05, 2.52, 22.37], [-5.49, 2.62, 24.09], [-5.77, 0.95, 24.89], [-8.09, 2.69, 24.73], [-7.78, 3.96, 6.81], [-5.85, 6.71, 6.8], [-5.84, 6.35, 8.65], [-5.85, 4.57, 8.66], [-7.79, 6.71, 8.68], [-7.78, 4.12, 10.68], [-5.85, 6.69, 10.65], [-5.84, 6.36, 12.59], [-5.84, 4.58, 12.59], [-7.79, 6.68, 12.59], [-7.79, 4.15, 14.54], [-5.84, 6.68, 14.54], [-5.84, 6.36, 16.48], [-5.84, 4.58, 16.48], [-7.79, 6.68, 16.48], [-7.79, 4.15, 18.43], [-5.84, 6.68, 18.43], [-5.93, 6.31, 20.39], [-5.74, 4.5, 20.35], [-7.78, 6.58, 20.27], [-8.08, 4.93, 23.61], [-5.71, 6.59, 22.19], [-5.54, 5.96, 25.78], [-5.8, 4.24, 24.77], [-7.03, 6.58, 24.97], [-3.89, 8.09, 6.81], [-1.95, 2.58, 6.8], [-1.94, 2.21, 8.65], [-1.95, 0.44, 8.66], [-3.9, 2.58, 8.68], [-3.89, 8.25, 10.68], [-1.95, 2.56, 10.65], [-1.95, 2.23, 12.59], [-1.95, 0.44, 12.59], [-3.9, 2.54, 12.59], [-3.9, 0.02, 14.54], [-1.95, 2.54, 14.54], [-1.95, 2.23, 16.48], [-1.95, 0.44, 16.48], [-3.9, 2.54, 16.48], [-3.9, 0.02, 18.43], [-1.95, 2.54, 18.43], [-1.94, 2.22, 20.35], [-1.95, 0.43, 20.39], [-3.82, 2.53, 20.54], [-4.11, 0.11, 21.99], [-1.49, 2.45, 22.28], [-1.93, 1.99, 23.94], [-2.44, 0.3, 24.49], [-3.73, 2.49, 23.7], [-3.89, 3.96, 6.81], [-1.95, 6.71, 6.8], [-1.94, 6.35, 8.65], [-1.95, 4.57, 8.66], [-3.9, 6.71, 8.68], [-3.89, 4.12, 10.68], [-1.95, 6.69, 10.65], [-1.95, 6.36, 12.59], [-1.95, 4.58, 12.59], [-3.9, 6.68, 12.59], [-3.9, 4.15, 14.54], [-1.95, 6.68, 14.54], [-1.95, 6.36, 16.48], [-1.95, 4.58, 16.48], [-3.9, 6.68, 16.48], [-3.9, 4.15, 18.43], [-1.95, 6.68, 18.43], [-1.93, 6.41, 20.35], [-1.97, 4.62, 20.44], [-3.88, 6.7, 20.3], [-3.99, 4.53, 22.12], [-2.16, 6.57, 22.42], [-2.38, 6.79, 24.23], [-1.73, 3.42, 25.03], [-3.98, 6.17, 24.76], [-11.68, 8.09, 6.81], [-9.74, 2.58, 6.8], [-9.73, 2.21, 8.65], [-9.74, 0.44, 8.66], [-0.0, 2.58, 8.68], [-11.68, 8.25, 10.68], [-9.74, 2.56, 10.65], [-9.74, 2.23, 12.59], [-9.74, 0.44, 12.59], [0.0, 2.54, 12.59], [0.0, 0.02, 14.54], [-9.74, 2.54, 14.54], [-9.74, 2.23, 16.48], [-9.74, 0.44, 16.48], [0.0, 2.54, 16.48], [0.0, 0.02, 18.43], [-9.74, 2.54, 18.43], [-9.75, 2.29, 20.39], [-9.86, 0.5, 20.5], [-11.67, 2.64, 20.29], [-11.27, 8.12, 22.33], [-10.0, 2.55, 22.54], [-9.88, 2.0, 24.28], [-9.43, 0.35, 24.19], [-11.7, 1.43, 24.81], [-11.68, 3.96, 6.81], [-9.74, 6.71, 6.8], [-9.73, 6.35, 8.65], [-9.74, 4.57, 8.66], [-0.0, 6.71, 8.68], [-11.68, 4.12, 10.68], [-9.74, 6.69, 10.65], [-9.74, 6.36, 12.59], [-9.74, 4.58, 12.59], [0.0, 6.68, 12.59], [0.0, 4.15, 14.54], [-9.74, 6.68, 14.54], [-9.74, 6.36, 16.48], [-9.74, 4.58, 16.48], [0.0, 6.68, 16.48], [0.0, 4.15, 18.43], [-9.74, 6.68, 18.43], [-9.63, 6.29, 20.41], [-9.79, 4.5, 20.42], [-0.02, 6.63, 20.44], [-11.55, 4.38, 22.2], [-9.68, 6.53, 22.24], [-11.08, 5.91, 25.97], [-10.01, 5.01, 24.86], [-0.83, 6.22, 24.95], [-5.37, 2.64, 47.01], [-2.31, 0.93, 46.24], [-1.31, 2.35, 46.8], [-4.06, 1.68, 46.31], [-1.81, 7.58, 46.58], [-11.41, 4.35, 46.37], [-2.71, 5.01, 45.98], [-1.41, 3.87, 45.71], [-4.3, 4.81, 45.13], [-4.24, 1.73, 44.41], [-2.37, 6.69, 45.14], [-4.14, 6.49, 44.41], [-2.65, 0.88, 44.3], [-1.3, 3.42, 43.92], [-4.28, 3.45, 43.89], [-11.51, 0.8, 43.87], [-1.16, 6.37, 43.74], [-5.43, 7.3, 43.4], [-1.33, 1.69, 43.33], [-1.35, 4.83, 42.77], [-4.28, 3.77, 42.11], [-11.56, 4.77, 41.69], [-2.8, 4.72, 41.67], [-5.08, 7.56, 41.58], [-1.21, 1.63, 41.51], [-4.13, 2.19, 41.18], [-5.46, 0.96, 40.89], [-5.45, 6.13, 40.48], [-2.53, 2.0, 40.29], [-2.53, 5.09, 39.88], [-1.21, 6.33, 39.59], [-4.13, 5.77, 39.27], [-2.15, 3.43, 39.2], [-11.56, 0.59, 39.11], [-2.8, 0.63, 39.08], [-1.36, 7.88, 38.63], [-4.28, 0.7, 38.01], [-4.28, 5.83, 37.44], [-2.54, 3.19, 37.42], [-4.14, 2.31, 37.15], [-2.8, 4.92, 36.84], [-1.34, 7.56, 36.82], [-4.26, 7.56, 36.82], [-11.56, 4.92, 36.8], [-1.22, 2.31, 36.5], [-5.46, 3.19, 36.23], [-1.36, 5.83, 36.21], [-1.36, 0.7, 35.64], [-4.28, 7.88, 35.02], [-11.56, 0.63, 34.56], [-2.8, 0.58, 34.54], [-5.08, 3.43, 34.45], [-1.21, 5.77, 34.38], [-4.13, 6.32, 34.05], [-5.46, 5.09, 33.76], [-5.45, 2.0, 33.35], [-2.53, 6.13, 33.16], [-2.53, 0.96, 32.75], [-1.21, 2.19, 32.46], [-4.13, 1.63, 32.14], [-2.15, 7.56, 32.07], [-11.56, 4.72, 31.98], [-2.8, 4.76, 31.95], [-1.36, 3.76, 31.52], [-4.28, 4.82, 30.87], [-4.28, 1.64, 30.32], [-2.52, 7.3, 30.27], [-4.1, 6.39, 29.92], [-2.77, 0.78, 29.73], [-1.34, 3.43, 29.75], [-4.33, 3.38, 29.74], [-11.52, 0.73, 29.66], [-1.2, 6.48, 29.3], [-5.44, 7.24, 28.93], [-1.31, 1.69, 29.18], [-1.37, 4.84, 28.53], [-4.4, 3.79, 27.96], [-11.55, 4.79, 27.46], [-2.75, 4.46, 27.42], [-5.15, 7.5, 27.14], [-1.17, 1.76, 27.35], [-4.14, 2.31, 26.84], [-5.37, 0.95, 26.64], [-2.38, 2.88, 26.57], [-11.21, 2.64, 47.01], [-8.16, 0.93, 46.24], [-7.15, 2.35, 46.8], [-9.9, 1.68, 46.31], [-7.65, 7.58, 46.58], [-5.57, 4.35, 46.37], [-8.55, 5.01, 45.98], [-7.25, 3.87, 45.71], [-10.15, 4.81, 45.13], [-10.09, 1.73, 44.41], [-8.22, 6.69, 45.14], [-9.99, 6.49, 44.41], [-8.49, 0.88, 44.3], [-7.14, 3.42, 43.92], [-10.12, 3.45, 43.89], [-5.67, 0.8, 43.87], [-7.0, 6.37, 43.74], [-11.27, 7.3, 43.4], [-7.17, 1.69, 43.33], [-7.19, 4.83, 42.77], [-10.12, 3.77, 42.11], [-5.72, 4.77, 41.69], [-8.64, 4.72, 41.67], [-10.92, 7.56, 41.58], [-7.05, 1.63, 41.51], [-9.98, 2.19, 41.18], [-11.3, 0.96, 40.89], [-11.3, 6.13, 40.48], [-8.38, 2.0, 40.29], [-8.38, 5.09, 39.88], [-7.05, 6.33, 39.59], [-9.97, 5.77, 39.27], [-8.0, 3.43, 39.2], [-5.72, 0.59, 39.11], [-8.64, 0.63, 39.08], [-7.2, 7.88, 38.63], [-10.12, 0.7, 38.01], [-10.12, 5.83, 37.44], [-8.38, 3.19, 37.42], [-9.98, 2.31, 37.15], [-8.64, 4.92, 36.84], [-7.18, 7.56, 36.82], [-10.1, 7.56, 36.82], [-5.72, 4.92, 36.8], [-7.06, 2.31, 36.5], [-11.3, 3.19, 36.23], [-7.2, 5.83, 36.21], [-7.2, 0.7, 35.64], [-10.12, 7.88, 35.02], [-5.72, 0.63, 34.56], [-8.64, 0.58, 34.54], [-10.92, 3.43, 34.45], [-7.05, 5.77, 34.38], [-9.98, 6.32, 34.05], [-11.3, 5.09, 33.76], [-11.3, 2.0, 33.35], [-8.38, 6.13, 33.16], [-8.38, 0.96, 32.75], [-7.05, 2.19, 32.46], [-9.97, 1.63, 32.14], [-8.0, 7.56, 32.07], [-5.72, 4.72, 31.98], [-8.64, 4.76, 31.95], [-7.2, 3.75, 31.51], [-10.13, 4.82, 30.85], [-10.1, 1.66, 30.32], [-8.37, 7.3, 30.27], [-9.95, 6.4, 29.88], [-8.61, 0.78, 29.7], [-7.2, 3.41, 29.74], [-10.15, 3.38, 29.7], [-5.67, 0.69, 29.66], [-7.08, 6.43, 29.32], [-11.27, 7.31, 28.93], [-7.13, 1.67, 29.16], [-7.22, 4.8, 28.5], [-10.19, 3.71, 27.9], [-5.72, 4.88, 27.48], [-8.54, 4.33, 27.32], [-10.97, 7.58, 27.09], [-6.92, 1.72, 27.34], [-9.98, 2.23, 26.74], [-11.38, 1.02, 26.56], [-8.17, 2.69, 26.5]], "largest_force_eV_per_A": 0.033}, "notes_on_the_results": {"warnings": ["Alone, the slab of Ge₃N₄ has states deep in its gap, as a face that isn't fully reconstructed does. Its bare levels, the dipole and the work may therefore be far from a real surface's, and so may the line-up where the crystals hardly bond.", "The joined cell has rearranged, moving an atom of Ti in PbTiO₃ by 2.2 Å, and another search could end elsewhere.", "The crystals have begun to react or mix, and the values include that. These atoms have lost at least half of their shortest bonds to their own crystal, and are bonded to the other: 1 O of PbTiO₃ (from Ti to Ge) and 1 Ti of PbTiO₃ (from O to N)."]}, "run_times": ["structure search with the learned potential PET-MAD and D3 (318 atoms): 2,329 s on 16 vCPUs (AMD EPYC).", "r²SCAN+rVV10 potentials and edges of a bulk crystal in our DFT code, 2 runs (5 to 28 atoms): 4 to 26 s each on 16 vCPUs (AMD EPYC).", "HSE06 band edges of a bulk crystal in our DFT code (5 atoms): 10 s on 16 vCPUs (AMD EPYC).", "HSE06 band edges of a bulk crystal in our DFT code (28 atoms): 16 s on 60 vCPUs (AMD EPYC).", "r²SCAN+rVV10 relaxation of a slab in our DFT code, 5 runs (150 to 318 atoms): 132 to 2,098 s each on 16 vCPUs (AMD EPYC, Intel Xeon).", "r²SCAN+rVV10 single point of a slab in our DFT code, 2 runs (318 atoms): 244 to 308 s each on 60 vCPUs (Intel Xeon).", "r²SCAN+rVV10 single point of a slab in our DFT code, 3 runs (150 to 168 atoms): 123 to 154 s each on 16 vCPUs (Intel Xeon)."]}